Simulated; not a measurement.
{"conductor": "CoSi2 (fluorite)", "boundary": "Σ11 (113)[1-10] symmetric tilt boundary", "disorientation_deg": 50.5, "guest": "O as an interstitial", "method": "Landauer transmission from plane-wave DFT, on a structure relaxed in r²SCAN.", "no_result": [{"guests_per_nm2": 1.07, "no_result": "The Co that the guest pushes out lies near a grain's middle, where our script needs perfect crystal to join the leads."}], "run_times": ["r²SCAN relaxation between two leads, in the DFT code (121 atoms): 16 s on one H200.", "r²SCAN relaxation of a bicrystal and its third vector, in the DFT code (181 atoms): 200 s on 32 vCPUs (Intel Xeon 6975P-C).", "r²SCAN relaxation of a bicrystal and its third vector, in the DFT code (180 atoms): 11 s on one H200."]}